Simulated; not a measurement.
{"formula": "Cs2EuI2Cl2", "space_group": "I4/mmm", "property": "Bader charges", "method": {"name": "r²SCAN+rVV10, with Bader's analysis of the density", "program": "our DFT code", "known_error": "In our tests on over 100 crystals, our DFT code's and VASP's mean charges of an element differed by 0.01 e in the median, and by about 0.3 e at most, in perchlorates, where our DFT code's match a calculation with all the electrons."}, "notes": ["A Bader charge is not an oxidation state: in a salt it's usually smaller, and in an alloy it also counts how the atoms share the space.", "Our own script averages the atoms' charges, and gives any maximum of the density on a bond between two like atoms of a non-metal or metalloid to those atoms.", "The values leave out spin–orbit coupling.", "The remaining notes are on the crystal's structure and ground state.", "r²SCAN can make the volume of a compound of divalent Eu 5% too small.", "r²SCAN puts europium's filled 4f states too high, so the real gap may be much wider than r²SCAN's.", "With spin–orbit coupling a gap in r²SCAN+rVV10 is usually too narrow, so it needn't be nearer the real one than the gap without.", "r²SCAN+rVV10 can choose the wrong magnetic order, or give one to a crystal that really has none."], "caution": "The crystal's structure or ground state is in some doubt; see the notes after the results.", "values": {"mean_charges_e": {"Cs": 0.84, "Eu": 1.53, "I": -0.78, "Cl": -0.82}, "mean_basin_volumes_Å3": {"Cs": 40.8, "Eu": 20.1, "I": 60.5, "Cl": 34.0}}, "structure": {"cell": {"a": 5.589, "c": 19.017}, "sites": [["Cs", "4e", 0, 0, 0.3686], ["Eu", "2a", 0, 0, 0], ["I", "4e", 0, 0, 0.1688], ["Cl", "4c", 0, 0.5, 0]], "relaxed_in": "r²SCAN+rVV10", "starting_structure": "a guess, made by putting other elements into another crystal's structure, and relaxing or resizing it with learned potentials"}, "ground_state": {"method": "r²SCAN+rVV10", "program": "our DFT code", "energy_above_hull_meV_per_atom": 19, "magnetic_order": "ferromagnetic", "kind_of_order_is_decided_in_this_method": false}, "notes_on_the_results": {"notes": ["The basins leave out 2% of the cell, where the density is under 0.001 electrons per bohr³.", "The remaining notes are on the crystal's structure and ground state.", "The magnetic order is undecided, since the lowest states are too close to rank with confidence."]}, "run_times": {"this_property": ["Our DFT code, r²SCAN+rVV10 single point with Bader charges (7 atoms, 288 k-points, spin-polarised): 53 s on 16 vCPUs (Intel Xeon)."]}}